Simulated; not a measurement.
{"series": "Local modes of O_i–O_i in monoclinic HfO₂, by charge", "what_changes": "the charge", "about": "These values are gathered from the members' own records, and the series may have further members that aren't given here. A pair of members is compared in the methods that have both. The methods disagree on it if two put it in opposite orders, each by more than any stated margin, and it's otherwise too close to tell if one is within that margin. Signs are counted likewise. A percentage is null where the mean size is within the margin. Agreement between methods doesn't show that they're right.", "quantities": [{"quantity": "the harmonic wavenumber of the highest local vibrational mode of the defect's light atoms and their neighbours, in cm⁻¹", "methods_and_checks": ["Plane-wave PAW DFT in VASP, by finite displacements, in cells of 64 to 224 sites. Each method relaxes the defect itself, on one fixed lattice. A mode counts as local only outside the host's phonon bands, so a defect with none may still vibrate faster than one whose mode lies in a gap between them. Another method's value is for the mode that is highest in r²SCAN, though it may not be that method's own highest. It's r²SCAN's value times their ratio, which may be from a smaller cell or fewer k-points. A small v is a vacancy. For modes of heavier atoms, r²SCAN passed a check against 45 measured lines in semiconductors, with none in an oxide. It found no mode for one. Its harmonic values of the rest were 2.0% off on average and 9% at worst, and its changes between defects in one host were 8% off, with the right sign in 269 of the 270 that were over 3%. HSE06 was about 2% off, and PBEsol and RPBE 3 to 4% too low."], "members": [{"member": "-2", "note": "In r²SCAN it lies 16% above the host's phonon bands. The light atom with the largest share is O (50%), which is nearest to O at 1.44 Å and Hf at 2.06 Å.", "r²SCAN": 949.0, "HSE06": 1049.0, "PBEsol": 924.0, "RPBE": 911.0}, {"member": "+1", "note": "In r²SCAN it lies 14% above the host's phonon bands. The light atom with the largest share is O (25%), which is nearest to O at 1.48 Å and Hf at 2.12 Å.", "r²SCAN": 933.0, "HSE06": 1063.0, "PBEsol": 917.0, "RPBE": 889.0}, {"member": "+2", "note": "In r²SCAN it lies 8% above the host's phonon bands. The light atom with the largest share is O (50%), which is nearest to O at 1.49 Å and Hf at 2.16 Å.", "r²SCAN": 890.0, "HSE06": 976.0}], "agreement": {"margin": 10.0, "all methods": {"on_each_member's_sign": {"agree": 3, "disagree": 0}, "on_each_pair's_order": {"agree": 2, "disagree": 1}}, "HSE06 against r²SCAN": {"on_each_member's_sign": {"agree": 3, "disagree": 0}, "on_each_pair's_order": {"agree": 2, "disagree": 1}, "mean_difference": 105.0, "mean_absolute_difference_as_percent_of_the_mean_size": 11.4, "mean_absolute_difference_in_changes_between_members_as_percent_of_their_mean_size": 74.6}, "PBEsol against r²SCAN": {"on_each_member's_sign": {"agree": 2, "disagree": 0}, "on_each_pair's_order": {"agree": 0, "disagree": 0, "too_close_to_tell": 1}, "mean_difference": -20.5, "mean_absolute_difference_as_percent_of_the_mean_size": 2.2, "mean_absolute_difference_in_changes_between_members_as_percent_of_their_mean_size": 56.2}, "RPBE against r²SCAN": {"on_each_member's_sign": {"agree": 2, "disagree": 0}, "on_each_pair's_order": {"agree": 1, "disagree": 0}, "mean_difference": -41.0, "mean_absolute_difference_as_percent_of_the_mean_size": 4.4, "mean_absolute_difference_in_changes_between_members_as_percent_of_their_mean_size": 37.5}}}]}